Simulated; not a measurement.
{"material": "P6₃/mmc InGaO₃(11-20) on I-4 ZnIn₂Se₄(100)", "family": "junctions of semiconductors and insulators", "design": {"substrate": "ZnIn2Se4", "film": "InGaO3", "fit": 1}, "method": "One abrupt interface between two stoichiometric slabs in vacuum, at 0 K, with the film strained to the substrate. Indices are on the axes of each space group's standard setting. Each crystal was relaxed beforehand in r²SCAN+rVV10 in VASP. The learned potential PET-MAD ranked its faces and endings, and with D3 chose the arrangement, and but for magnetic metals and some other magnets set the film's thinning and inner displacements and each slab's far face, which DFT holds as they are. r²SCAN+rVV10 in our DFT code (PAW, 480 eV, dipole correction) relaxed up to 6 Å on each side of the interface, and the same atoms of each slab alone, for up to three pairs of endings. The values are those of the pair with the highest work of separation less the cost of its two cuts, which is the potential's less what the bare slabs gain in DFT. Band edges are those of the unstrained bulk crystals in HSE06, plus any spin–orbit shift from r²SCAN in VASP, lined up by the atoms' potentials in each slab's middle, and followed to the interface along any field there.", "check_against_measurements": {"summary": "The valence offsets were compared with published measurements on 103 pairs, whatever face was measured, and the conduction offsets on 40, many of them derived from measured gaps. They were 0.91 and 0.93 eV off (root mean square). Half of the valence offsets were within 0.38 eV, but 19 missed by over 1 eV, and the worst by 3.9 eV. Sorted afterwards, those with a face that is said to be made neutral by a partly filled plane, or with a warning of a field, did no better than predicting no change, and those with a gap of over 6 eV were about 1.2 eV off. The work and the dipole are unchecked. About a fifth of the library was added after this comparison: most of its magnets, ordered alloys and semimetals, every crystal of over 24 atoms, and those with Pr, Nd or a noble gas.", "properties": {"valence offset": {"bar": "missed, with a mean error in a change of 0.92 eV, against a bar of 0.35 and 1.76 for predicting no change", "least_change_taken_as_resolved": "0.95 eV"}, "conduction offset": {"bar": "missed, with a mean error in a change of 0.70 eV, against a bar of 0.35 and 1.42 for predicting no change", "least_change_taken_as_resolved": "0.95 eV"}}}, "known_limit": "Our DFT code often warns that a k-mesh, which is shifted off Γ, lacks the crystal's symmetry. For 107 bulk crystals with that warning, the HSE06 gaps were within 0.1 eV of VASP's. Its effect on the slabs is untested.", "warnings": ["Nothing tests how far the two crystals would react in time, or whether this interface could be grown. Other faces, endings or oxygen contents can give very different values."], "caution": "Some of these results are doubtful; see the notes after them.", "substrate": {"formula": "ZnIn2Se4", "space_group": "I-4", "lattice_lengths_A": [5.704, 5.704, 11.548], "face": "(100)", "cells_in_the_ending": 1, "outer_planes_before_relaxing": "Se₂, ZnIn₂ at 1.6 Å, Se₃ at 3.0 Å (the cut goes through a plane of Se₃, and leaves it partly filled, with Se₂)", "on_the_relaxed_bare_face": "each element's outermost atom lies at a depth of 0.0 Å for Se, 1.3 Å for In and 2.0 Å for Zn", "hse06_gap_eV": 1.82, "r2scan_rvv10_gap_without_spin_orbit_coupling_eV": 1.47, "spin_orbit_coupling_included": true, "bare_ionisation_energy_eV": 6.76, "bare_electron_affinity_eV": 4.95}, "film": {"formula": "InGaO3", "space_group": "P6_3/mmc", "lattice_lengths_A": [3.322, 3.322, 12.027], "face": "(11-20)", "cells_in_the_ending": 1, "outer_planes_before_relaxing": "In₂Ga₂O₆, In₂Ga₂O₆ at 1.7 Å", "on_the_relaxed_bare_face": "each element's outermost atom lies at a depth of 0.0 Å for O, 0.2 Å for In and 0.3 Å for Ga", "note": "The lattice lengths are the unstrained crystal's, and the bare levels the strained film's.", "hse06_gap_eV": 3.3, "r2scan_rvv10_gap_without_spin_orbit_coupling_eV": 2.19, "spin_orbit_coupling_included": true, "bare_ionisation_energy_eV": 7.22, "bare_electron_affinity_eV": 3.92}, "fit": "1 cell of InGaO₃(11-20) on 1 of ZnIn₂Se₄(100), with [1-100] along [010], in 65.9 Å² and 166 atoms; the film is strained by −0.9% and −4.0% in the plane and +2.8% along its normal", "values": {"valence_offset_eV": -0.23, "conduction_offset_eV": 1.26, "work_of_separation_J_per_m2": 0.36, "shortest_distance_across_A": 2.78, "interface_dipole_eV": 0.23, "alignment": "straddling (type I), with the lower conduction edge in ZnIn₂Se₄ and the higher valence edge in ZnIn₂Se₄"}, "standard_errors": {}, "definitions": {"valence_offset_eV": "The film's valence edge less the substrate's.", "conduction_offset_eV": "The film's conduction edge less the substrate's.", "work_of_separation_J_per_m2": "The energy to part the interface into two relaxed slabs, with the film still strained.", "shortest_distance_across_A": "The shortest distance between an atom of the substrate and one of the film.", "interface_dipole_eV": "How far joining raises the film's levels against the substrate's, from where a common vacuum level puts them."}, "search": ["the learned potential PET-MAD, with D3's dispersion, relaxed 32 placings, and has a work of separation of 0.33 J/m² for this one", "ZnIn₂Se₄ ends, before relaxing and in one cell of its face, in Se₂, ZnIn₂ at 1.6 Å, Se₃ at 3.0 Å (the cut goes through a plane of Se₃, and leaves it partly filled, with Se₂)", "InGaO₃ ends, before relaxing and in one cell of its face, in In₂Ga₂O₆, In₂Ga₂O₆ at 1.7 Å"], "other_endings": [], "bonding": "shortest distance across 2.78 Å (O–Se, the film's atom first); contacts within 1.17 times their covalent radii and 0.7 Å of both atoms' shortest: In–Se 1.5 per nm² at 2.84 Å", "structure": {"cell_A": [[5.704, 0.0, 0.0], [0.0, 11.548, 0.0], [0.0, 0.0, 56.0]], "symbols": "Se Se Zn In In Se Se Se Se Zn In In Se Se Se Se Zn In In Se Se Se Se Zn In In Se Se Se Se Zn In In Se Se Se Se Zn In In Se Se Se Se Zn In In Se Se Se Se Zn In In Se Se In In Ga Ga O O O O O O In In Ga Ga O O O O O O In In Ga Ga O O O O O O In In Ga Ga O O O O O O In In Ga Ga O O O O O O In In Ga Ga O O O O O O In In Ga Ga O O O O O O In In Ga Ga O O O O O O In In Ga Ga O O O O O O In In Ga Ga O O O O O O In In Ga Ga O O O O O O", "substrate_atoms": 56, "positions_from_the_learned_potential_A": [[4.33, 10.2, 6.75], [1.54, 7.04, 6.8], [2.51, 6.18, 8.71], [3.22, 11.06, 8.8], [0.02, 8.53, 8.12], [1.35, 4.26, 9.68], [4.47, 1.53, 9.8], [4.18, 7.36, 9.95], [1.33, 9.95, 10.05], [0.01, 0.02, 11.34], [5.69, 5.77, 11.32], [2.84, 2.9, 11.32], [4.2, 10.03, 12.55], [1.62, 7.29, 12.67], [1.23, 1.52, 12.82], [4.35, 4.26, 12.94], [2.85, 5.77, 14.17], [2.85, 0.0, 14.17], [5.7, 8.66, 14.17], [1.35, 4.26, 15.4], [4.48, 1.52, 15.52], [4.08, 7.29, 15.68], [1.5, 10.03, 15.8], [5.7, 0.0, 17.03], [5.7, 5.77, 17.03], [2.85, 2.89, 17.03], [4.2, 10.03, 18.25], [1.62, 7.29, 18.38], [1.23, 1.52, 18.53], [4.35, 4.26, 18.65], [2.85, 5.77, 19.88], [2.85, 0.0, 19.88], [5.7, 8.66, 19.88], [1.35, 4.26, 21.11], [4.48, 1.52, 21.23], [4.08, 7.29, 21.38], [1.5, 10.03, 21.5], [5.7, 0.0, 22.73], [5.7, 5.77, 22.73], [2.85, 2.89, 22.73], [4.2, 10.03, 23.96], [1.62, 7.29, 24.08], [1.23, 1.5, 24.23], [4.35, 4.28, 24.36], [2.85, 5.81, 25.57], [2.86, 11.54, 25.58], [0.01, 8.66, 25.57], [1.56, 4.21, 26.9], [4.35, 1.61, 26.92], [4.09, 7.32, 27.13], [1.49, 10.02, 27.22], [0.26, 0.37, 28.1], [5.39, 5.34, 28.13], [2.88, 2.81, 28.84], [1.46, 1.07, 29.95], [4.32, 4.42, 30.18], [0.17, 2.4, 49.03], [0.07, 8.18, 49.03], [4.26, 11.36, 48.94], [1.69, 5.59, 48.94], [0.38, 0.17, 49.1], [5.56, 5.94, 49.1], [3.91, 1.65, 49.22], [1.76, 3.75, 49.24], [2.04, 7.42, 49.22], [4.18, 9.52, 49.25], [2.98, 2.86, 47.55], [2.96, 8.63, 47.55], [1.2, 11.39, 47.43], [4.75, 5.62, 47.43], [3.1, 11.23, 47.43], [2.84, 5.45, 47.43], [1.23, 1.76, 47.27], [4.92, 3.7, 47.53], [4.72, 7.53, 47.27], [1.02, 9.47, 47.53], [0.13, 2.79, 45.72], [0.11, 8.56, 45.72], [3.98, 11.41, 45.7], [1.96, 5.64, 45.7], [0.2, 11.33, 45.75], [0.03, 5.56, 45.75], [3.94, 1.76, 45.79], [2.05, 3.74, 45.69], [2.0, 7.53, 45.79], [3.89, 9.51, 45.7], [2.97, 2.74, 44.03], [2.97, 8.51, 44.03], [1.08, 11.4, 44.03], [4.86, 5.62, 44.03], [3.01, 11.4, 44.03], [2.93, 5.62, 44.03], [1.06, 1.75, 44.03], [4.88, 3.72, 44.03], [4.88, 7.53, 44.03], [1.06, 9.49, 44.03], [0.12, 2.74, 42.33], [0.12, 8.51, 42.33], [3.94, 11.4, 42.33], [2.01, 5.62, 42.33], [0.16, 11.4, 42.33], [0.08, 5.62, 42.33], [3.91, 1.75, 42.33], [2.03, 3.72, 42.33], [2.03, 7.53, 42.33], [3.91, 9.49, 42.33], [2.97, 2.74, 40.62], [2.97, 8.51, 40.62], [1.08, 11.4, 40.62], [4.86, 5.62, 40.62], [3.01, 11.4, 40.62], [2.93, 5.62, 40.62], [1.06, 1.75, 40.62], [4.88, 3.72, 40.62], [4.88, 7.53, 40.62], [1.06, 9.49, 40.62], [0.12, 2.74, 38.91], [0.12, 8.51, 38.91], [3.94, 11.4, 38.91], [2.01, 5.62, 38.91], [0.16, 11.4, 38.91], [0.08, 5.62, 38.91], [3.91, 1.75, 38.91], [2.03, 3.72, 38.91], [2.03, 7.53, 38.91], [3.91, 9.49, 38.91], [2.97, 2.74, 37.21], [2.97, 8.51, 37.21], [1.08, 11.4, 37.21], [4.86, 5.62, 37.21], [3.01, 11.4, 37.21], [2.93, 5.62, 37.21], [1.06, 1.75, 37.21], [4.88, 3.72, 37.21], [4.88, 7.53, 37.21], [1.06, 9.49, 37.21], [0.13, 2.79, 35.48], [0.1, 8.55, 35.53], [3.97, 11.42, 35.54], [1.97, 5.63, 35.54], [0.19, 11.37, 35.51], [0.04, 5.55, 35.49], [3.93, 1.77, 35.44], [2.05, 3.73, 35.53], [2.0, 7.52, 35.47], [3.9, 9.51, 35.55], [2.98, 2.85, 33.66], [2.95, 8.62, 33.71], [1.16, 11.4, 33.85], [4.76, 5.61, 33.82], [3.05, 11.23, 33.84], [2.86, 5.5, 33.83], [1.19, 1.78, 33.89], [4.92, 3.7, 33.66], [4.72, 7.53, 33.99], [1.02, 9.46, 33.76], [0.16, 2.4, 32.07], [0.07, 8.22, 32.24], [4.17, 11.35, 32.31], [1.74, 5.63, 32.29], [0.27, 0.06, 32.25], [5.61, 5.99, 32.17], [3.87, 1.63, 31.99], [1.81, 3.8, 31.97], [2.05, 7.46, 32.01], [4.12, 9.5, 32.0]], "relaxed_positions_A": [[4.33, 10.2, 6.75], [1.54, 7.04, 6.8], [2.51, 6.18, 8.71], [3.22, 11.06, 8.8], [0.02, 8.53, 8.12], [1.35, 4.26, 9.68], [4.47, 1.53, 9.8], [4.18, 7.36, 9.95], [1.33, 9.95, 10.05], [0.01, 0.02, 11.34], [5.69, 5.77, 11.32], [2.84, 2.9, 11.32], [4.2, 10.03, 12.55], [1.62, 7.29, 12.67], [1.23, 1.52, 12.82], [4.35, 4.26, 12.94], [2.85, 5.77, 14.17], [2.85, 0.0, 14.17], [5.7, 8.66, 14.17], [1.35, 4.26, 15.4], [4.48, 1.52, 15.52], [4.08, 7.29, 15.68], [1.5, 10.03, 15.8], [5.7, 0.0, 17.03], [5.7, 5.77, 17.03], [2.85, 2.89, 17.03], [4.2, 10.03, 18.25], [1.62, 7.29, 18.38], [1.23, 1.52, 18.53], [4.35, 4.26, 18.65], [2.85, 5.77, 19.88], [2.85, 0.0, 19.88], [5.7, 8.66, 19.88], [1.35, 4.26, 21.11], [4.48, 1.52, 21.23], [4.08, 7.29, 21.38], [1.5, 10.03, 21.5], [5.7, 0.0, 22.73], [5.7, 5.77, 22.73], [2.85, 2.89, 22.73], [4.2, 10.03, 23.96], [1.62, 7.29, 24.08], [1.23, 1.51, 24.23], [4.35, 4.28, 24.35], [2.85, 5.82, 25.59], [2.86, 11.54, 25.58], [0.01, 8.66, 25.58], [1.56, 4.2, 26.89], [4.35, 1.65, 26.89], [4.1, 7.31, 27.14], [1.48, 10.03, 27.22], [0.27, 0.42, 28.06], [5.42, 5.34, 28.16], [2.88, 2.81, 28.86], [1.46, 1.07, 29.95], [4.3, 4.44, 30.2], [0.16, 2.4, 49.03], [0.07, 8.17, 49.03], [4.25, 11.36, 48.94], [1.68, 5.59, 48.94], [0.38, 0.16, 49.09], [5.56, 5.93, 49.1], [3.9, 1.64, 49.22], [1.76, 3.74, 49.24], [2.03, 7.42, 49.22], [4.18, 9.52, 49.24], [2.98, 2.86, 47.55], [2.96, 8.63, 47.55], [1.19, 11.39, 47.43], [4.74, 5.61, 47.43], [3.1, 11.22, 47.43], [2.84, 5.45, 47.43], [1.22, 1.75, 47.27], [4.91, 3.69, 47.53], [4.71, 7.52, 47.27], [1.02, 9.47, 47.53], [0.13, 2.78, 45.72], [0.1, 8.56, 45.72], [3.97, 11.4, 45.7], [1.96, 5.63, 45.7], [0.2, 11.33, 45.75], [0.03, 5.55, 45.75], [3.94, 1.75, 45.79], [2.04, 3.73, 45.69], [1.99, 7.53, 45.79], [3.89, 9.5, 45.69], [2.97, 2.73, 44.03], [2.97, 8.5, 44.03], [1.08, 11.39, 44.03], [4.85, 5.62, 44.03], [3.0, 11.39, 44.03], [2.93, 5.62, 44.03], [1.05, 1.75, 44.03], [4.88, 3.71, 44.03], [4.88, 7.53, 44.03], [1.05, 9.49, 44.03], [0.11, 2.73, 42.33], [0.11, 8.5, 42.33], [3.93, 11.39, 42.33], [2.0, 5.62, 42.33], [0.15, 11.39, 42.33], [0.08, 5.62, 42.32], [3.9, 1.75, 42.33], [2.03, 3.71, 42.33], [2.03, 7.53, 42.33], [3.9, 9.49, 42.32], [2.97, 2.73, 40.62], [2.97, 8.5, 40.62], [1.08, 11.39, 40.62], [4.85, 5.62, 40.62], [3.0, 11.39, 40.62], [2.93, 5.62, 40.62], [1.05, 1.75, 40.62], [4.88, 3.71, 40.62], [4.88, 7.53, 40.62], [1.05, 9.49, 40.62], [0.11, 2.73, 38.91], [0.11, 8.5, 38.91], [3.93, 11.39, 38.91], [2.0, 5.62, 38.91], [0.15, 11.39, 38.91], [0.08, 5.62, 38.91], [3.9, 1.75, 38.91], [2.03, 3.71, 38.91], [2.03, 7.53, 38.91], [3.9, 9.49, 38.91], [2.97, 2.73, 37.21], [2.97, 8.5, 37.21], [1.08, 11.39, 37.21], [4.85, 5.62, 37.21], [3.0, 11.39, 37.21], [2.93, 5.62, 37.21], [1.05, 1.75, 37.21], [4.88, 3.71, 37.21], [4.88, 7.53, 37.21], [1.05, 9.49, 37.21], [0.12, 2.79, 35.49], [0.1, 8.55, 35.53], [3.96, 11.41, 35.54], [1.97, 5.62, 35.54], [0.18, 11.35, 35.51], [0.03, 5.54, 35.49], [3.93, 1.76, 35.43], [2.05, 3.73, 35.53], [2.0, 7.51, 35.47], [3.89, 9.51, 35.55], [2.97, 2.85, 33.66], [2.95, 8.62, 33.71], [1.15, 11.39, 33.85], [4.76, 5.61, 33.81], [3.04, 11.23, 33.84], [2.86, 5.49, 33.82], [1.19, 1.77, 33.89], [4.92, 3.7, 33.65], [4.72, 7.52, 33.98], [1.01, 9.45, 33.75], [0.15, 2.4, 32.09], [0.06, 8.22, 32.25], [4.16, 11.34, 32.32], [1.74, 5.63, 32.29], [0.26, 0.06, 32.25], [5.61, 5.99, 32.17], [3.86, 1.63, 31.99], [1.8, 3.8, 31.97], [2.04, 7.46, 31.99], [4.11, 9.5, 31.99]], "largest_force_eV_per_A": 0.03}, "notes_on_the_results": {"warnings": ["ZnIn₂Se₄'s bare levels, and so the dipole, are those of its partly filled plane, and may be far from a real surface's. So may the line-up, where the crystals hardly bond."]}, "run_times": ["structure search with the learned potential PET-MAD and D3 (166 atoms): 506 s on 16 vCPUs (AMD EPYC).", "r²SCAN+rVV10 potentials and edges of a bulk crystal in our DFT code, 2 runs (7 to 10 atoms): 6 s each on 16 vCPUs (AMD EPYC).", "HSE06 band edges of a bulk crystal in our DFT code, 2 runs (7 to 10 atoms): 8 to 12 s each on 16 vCPUs (AMD EPYC).", "r²SCAN+rVV10 relaxation of a slab in our DFT code, 3 runs (56 to 166 atoms): 69 to 1,409 s each on 16 vCPUs (AMD EPYC, Intel Xeon).", "r²SCAN+rVV10 single point of a slab in our DFT code, 3 runs (56 to 166 atoms): 34 to 583 s each on 16 vCPUs (AMD EPYC, Intel Xeon)."]}